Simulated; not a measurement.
{"property": "nucleation of a metal on a surface: a small cluster, flat against heaped", "metal": "Re", "atoms": 2, "substrate": "bare TaC(100)", "series": ["Re clusters on bare TaC(100), by the number of atoms", "Clusters of 2 atoms on bare TaC(100), by the metal", "Clusters of 2 Re atoms, by the substrate"], "slab": "The slab was cut from the bulk crystal, with 4 atomic layers. The lowest 2 are held at the bulk's places. Its cell has 104 atoms. ", "method": "Plane-wave PAW DFT, with a dipole correction, a 3×3 k-mesh and 0.15 eV of Gaussian smearing, from which the energies are extrapolated to none. r²SCAN+rVV10 (cutoff 450 eV) chose the structures. RPBE (420 eV) and PBEsol (420 eV) relaxed those again wherever they give a value, with no wider search. All are on r²SCAN+rVV10's lattice. In the DFT code each final energy had a search for lower electronic states with collinear spins, which doesn't try every magnetic order. There is no spin–orbit, zero-point or thermal term, and no vibrations were calculated. The free atom is in each method's lowest state, which needn't be the real atom's.", "search": "The learned potentials PET-MAD-S v1.6.0 and PET-OMat-S v1.0.0 (with D3) and a third one relaxed 350 random, grown and altered starts, and any that split or came within 4.3 Å of its periodic image was dropped. r²SCAN+rVV10 at 450 eV on a 2×2 k-mesh shifted off Γ began to relax 8 of their low structures, and went on with 3, of which 3 had the full settings. A potential also chose some of the relaxations' steps, but every structure here ends on DFT's own forces (at most 0.06 eV/Å, or 0.08 in the other relaxed methods).", "definitions": "A cluster is heaped if an atom sits on top of others, or stands over 1.2 Å above one and clearly further from the slab, so an upright one counts. Any other is called flat, and can be tilted, puckered or even three-dimensional. Either may be a saddle. One under which a bond of the slab has parted counts apart, as reacted. Reactions, alloying and defects weren't searched for. But for their difference, the energies are of the lower of flat and heaped, and a positive binding is a gain.", "known_errors": "This method missed our own marks against measurements. In r²SCAN+rVV10, dimers' binding on metals had a median error of 47% (0.09 eV; always guessing the measured median gives 34%), too strong in 6 of 14, with the right sign in 10 of 11 changes over 0.1 eV. Lone atoms' binding, nearly all on metals, had a median error of 26% (0.53 eV; always guessing the measured median gives 15%), too strong in 21 of 26, with the right sign in 48 of 62 changes over 0.1 eV. Whether the flat cluster of six is the lower gave the observed wetting in 50 of 59 pairs, and wrongly said 'wets' in 9 and 'does not wet' in 0, while guessing that metals alone are wetted gets 50. No nitride, silica or passivated face was among these. A search of twice the effort from another seed, on 25 random pairs of this sort, ended over 0.1 eV lower for 8 of 129 structures and as much higher for 1 (by at most 1.2 eV, or 11% of that one's binding against free atoms). It found 6 forms that the first hadn't, and missed 3. With a denser mesh (and a metal one layer thicker) or a wider sheet, the binding per atom of 12 clusters of four against free atoms moved by at most 0.09 eV (2%). Heaped less flat moved by at most 0.11 eV (10% of its mean size), but for one case whose new search missed the lowest heap, by 2.0 eV.", "energies_eV": {"heaped less flat, for the whole cluster (positive if flat is lower)": {"r²SCAN+rVV10": 3.27, "RPBE": 2.91, "PBEsol": 3.7}, "binding per atom, against lone adatoms": {"r²SCAN+rVV10": 1.01, "RPBE": 0.99, "PBEsol": 1.09}, "binding of the last atom, against a lone adatom": {"r²SCAN+rVV10": 2.01, "RPBE": 1.98, "PBEsol": 2.19}, "energy per atom over the bulk metal": {"r²SCAN+rVV10": 2.63, "RPBE": 2.43, "PBEsol": 2.63}, "binding per atom, against free atoms": {"r²SCAN+rVV10": 5.33, "RPBE": 4.62, "PBEsol": 6.16}}, "agreement_on_the_sign": {"heaped less flat, for the whole cluster (positive if flat is lower)": "all 3 methods agree", "binding per atom, against lone adatoms": "all 3 methods agree"}, "structures_in_r²SCAN+rVV10": {"surface_cell_ang": [[11.35, 0.0], [0.0, 11.35]], "flat": {"shape": "a line", "raised_atoms": 0, "distances_between_neighbours_ang": [2.36], "each_atom's_nearest_in_the_slab_ang": ["C 1.92", "C 1.92"], "heights_over_the_clean_slab's_highest_atom_but_H_ang": [1.79, 1.79], "largest_move_of_a_slab_atom_but_H_ang": 0.2, "bader_charge_e": -0.32, "atoms'_Hirshfeld_moments_muB": [0.7, 0.7], "moment_of_the_cell_muB": 2.1, "work_function_eV": 3.77, "binding_within_the_cluster_lifted_off_and_frozen_eV": 2.4, "binding_of_that_frozen_cluster_to_the_slab_eV": 8.26, "distance_to_its_periodic_image_ang": 9.5, "atoms_from_its_middle_ang": ["Re 0.66 0.98 0.00", "Re -0.66 -0.98 0.00"], "nearest_slab_atoms_ang": ["C -0.87 -1.31 -1.88", "C 0.87 1.31 -1.88", "Ta -1.41 0.95 -1.82", "Ta 1.41 -0.95 -1.82", "Ta -3.11 -1.76 -1.92", "Ta 3.11 1.77 -1.92", "Ta -0.44 -3.56 -1.92", "Ta 0.44 3.56 -1.92"]}, "heaped": {"shape": "a line", "raised_atoms": 1, "distances_between_neighbours_ang": [2.25], "each_atom's_nearest_in_the_slab_ang": ["C 4.12", "C 2.20, C 2.20"], "heights_over_the_clean_slab's_highest_atom_but_H_ang": [3.95, 1.7], "largest_move_of_a_slab_atom_but_H_ang": 0.22, "bader_charge_e": 0.04, "atoms'_Hirshfeld_moments_muB": [3.1, -1.1], "moment_of_the_cell_muB": 2.3, "work_function_eV": 3.71, "binding_within_the_cluster_lifted_off_and_frozen_eV": 2.73, "binding_of_that_frozen_cluster_to_the_slab_eV": 4.65, "distance_to_its_periodic_image_ang": 11.4, "atoms_from_its_middle_ang": ["Re 0.00 0.00 1.12", "Re 0.00 0.00 -1.12"], "nearest_slab_atoms_ang": ["C -1.27 0.84 -2.71", "C 1.27 -0.85 -2.71", "Ta 1.00 1.49 -2.98", "Ta -1.00 -1.49 -2.98"]}}, "lone_adatom": {"binding_against_the_free_atom_eV": {"r²SCAN+rVV10": 4.32, "RPBE": 3.63, "PBEsol": 5.07}, "in_r²SCAN+rVV10": {"each_atom's_nearest_in_the_slab_ang": ["C 1.87"], "heights_over_the_clean_slab's_highest_atom_but_H_ang": [1.71], "largest_move_of_a_slab_atom_but_H_ang": 0.16, "bader_charge_e": -0.28, "atoms'_Hirshfeld_moments_muB": [1.4], "moment_of_the_cell_muB": 0.8, "work_function_eV": 3.44}}, "free_atom's_unpaired_electrons": {"r²SCAN+rVV10": 5.0, "RPBE": 5.0, "PBEsol": 5.0}, "bulk_metal_cohesive_energy_eV": {"r²SCAN+rVV10": 7.96, "RPBE": 7.04, "PBEsol": 8.79}, "clean_slab_in_r²SCAN+rVV10": {"work_function_eV": 3.57}, "run_times": ["relaxations with a learned potential, and not DFT, 6 runs (105 to 106 atoms): 1 to 11 s each on one shared H100.", "search for a cluster's structures on the learned potential PET-MAD-S v1.6.0, 2 runs (105 to 106 atoms): 186 to 711 s each on 8 vCPUs (AMD EPYC).", "search for a cluster's structures on the learned potential PET-OMat-S v1.0.0, 2 runs (105 to 106 atoms): 184 to 413 s each on 8 vCPUs (AMD EPYC).", "r²SCAN+rVV10 points of a first look at a cluster, in the DFT code, 6 runs (105 to 106 atoms): 16 to 18 s each on one H100.", "r²SCAN+rVV10 points of a first look at a cluster (first steps chosen on PET-MAD-S v1.6.0, corrected to them), in the DFT code, 5 runs (105 to 106 atoms): 25 to 33 s each on one H100.", "r²SCAN+rVV10 points of a first look at a cluster (first steps chosen on PET-OMat-S v1.0.0, corrected to them), in the DFT code, 3 runs (105 to 106 atoms): 23 to 25 s each on one H100.", "r²SCAN+rVV10 points that relax a cluster (first steps chosen on PET-MAD-S v1.6.0, corrected to them), in the DFT code (106 atoms): 19 s on one H100.", "r²SCAN+rVV10 points that relax a cluster, with the search for lower states (first steps chosen on PET-MAD-S v1.6.0, corrected to them), in the DFT code, 2 runs (105 to 106 atoms): 58 to 76 s each on one H100.", "r²SCAN+rVV10 points that relax a cluster, with the search for lower states, in the DFT code, 2 runs (106 atoms): 62 to 144 s each on one H100.", "RPBE points that relax a cluster, with the search for lower states (first steps chosen on PET-MAD-S v1.6.0, corrected to them), in the DFT code, 2 runs (105 to 106 atoms): 41 to 51 s each on one H100.", "PBEsol points that relax a cluster, with the search for lower states (first steps chosen on PET-MAD-S v1.6.0, corrected to them), in the DFT code, 2 runs (105 to 106 atoms): 59 to 79 s each on one H100.", "r²SCAN+rVV10 single points of a cluster lifted off its slab, with the search for lower states, in the DFT code, 2 runs (2 atoms): 15 to 19 s each on one H100.", "RPBE points that relax a cluster, with the search for lower states, in the DFT code (106 atoms): 47 s on one H100.", "PBEsol points that relax a cluster, with the search for lower states, in the DFT code (106 atoms): 52 s on one H100.", "r²SCAN+rVV10 relaxation of a clean slab (104 atoms): 1,177 s on 16 vCPUs (AMD EPYC).", "test of whether clusters break a slab's bonds, on the learned potential PET-MAD-S v1.6.0 (108 atoms): 176 s on 4 vCPUs (AMD EPYC).", "test of whether clusters break a slab's bonds, on the learned potential PET-OMat-S v1.0.0 (108 atoms): 145 s on 4 vCPUs (AMD EPYC).", "drawing of a cluster's random starts, 14 runs (105 to 110 atoms): 2 to 4 s each on 4 vCPUs (AMD EPYC, Intel Xeon).", "RPBE relaxation of a clean slab, 2 runs (104 atoms): 43 to 928 s each on 16 vCPUs (AMD EPYC, Intel Xeon).", "PBEsol relaxation of a clean slab, 2 runs (104 atoms): 40 to 689 s each on 16 vCPUs (AMD EPYC, Intel Xeon).", "r²SCAN+rVV10 single point of a clean slab, with the search for lower states, in the DFT code (104 atoms): 771 s on 16 vCPUs (AMD EPYC).", "r²SCAN+rVV10 states of a free atom in the DFT code (1 atoms): 34 s on 8 vCPUs (AMD EPYC).", "r²SCAN+rVV10 relaxation of a bulk metal in the DFT code (2 atoms): 15 s on 8 vCPUs (AMD EPYC).", "RPBE single point of a clean slab, with the search for lower states, in the DFT code (104 atoms): 477 s on 16 vCPUs (AMD EPYC).", "RPBE states of a free atom in the DFT code (1 atoms): 10 s on 8 vCPUs (AMD EPYC).", "RPBE relaxation of a bulk metal in the DFT code (2 atoms): 8 s on 8 vCPUs (AMD EPYC).", "PBEsol single point of a clean slab, with the search for lower states, in the DFT code (104 atoms): 476 s on 16 vCPUs (AMD EPYC).", "PBEsol states of a free atom in the DFT code (1 atoms): 11 s on 8 vCPUs (AMD EPYC).", "PBEsol relaxation of a bulk metal in the DFT code (2 atoms): 9 s on 8 vCPUs (AMD EPYC)."]}